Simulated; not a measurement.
{"film": "amorphous In–Ga oxide (In:Ga = 3:1)", "defect": "an added N₂ molecule", "series": "N₂ molecules in amorphous In–Ga oxide (In:Ga = 3:1), from site to site", "method": "Plane-wave PAW DFT in our DFT code, at the one k-point (¼, ¼, ¼) and at the film's own fixed lattice. r²SCAN found the structures, with the middle of a smooth cutoff at 330 eV in the searches and then at 540 eV. HSE06, DD-PBE0 and HISS are single points at those structures, at 510 eV. DD-PBE0 has 1/ε∞ = 0.255 of exact exchange, by the film's calculated ε∞, and HISS is a double range-separated hybrid. An even number of electrons was relaxed without spin, and then tested for a lower magnetic state in r²SCAN, but not in the hybrids. \"HSE06, relaxed\" is no single point, but has each structure converged again in HSE06. At each charge DFT relaxed starting structures about the site. Where a first round of those gave a form of the wanted sort, with an even number of electrons, a learned potential proposed more. The lowest form of that sort was taken, which needn't be the lowest in the cell. Where hops were searched, it then settled, step by step, into any lower minimum that it reaches with its charge kept, either over less than 0.2 eV or, if that minimum is no hop away, by a way no higher than its lowest hop. The film wasn't annealed about it. Only whole, neutral N₂ was searched. The first starts lay within about 3.5 Å of the chosen O, and were followed wherever they relaxed to. No dispersion correction was added, which would lower a molecule's energy in the film. Its turning and rattling are treated as harmonic vibrations, which is crude in a wide void. A hop moves the defect by over 1.5 Å, or changes which anions are bonded to each other. It keeps its charge all the way, and in r²SCAN has a barrier back of at least 0.15 eV. Ways on which the charge leaves for a band weren't aimed at, and don't count. A hop may only cross the void that it's in, and leaving that can take several times as much, so the lowest doesn't show how mobile it is. It starts beside its cell's widest void, so the barriers to leaving that are probably higher than those between narrower places. A hop's barrier is r²SCAN's highest saddle over the start, with no zero-point energy or correction for images. Where it has several, those within 0.1 eV of that one were tested too, and some lower ones, as where its prefactor is large. Its rate adds the waiting time over any of them that lengthens the wait by a quarter or more in some method. An untested one may still be the slowest. A rate is along that one way, and counts no time in any minimum but the start. A hop's end may fall further. A single hop may be undone, so these aren't the activation energies of diffusion. Climbing-image nudged elastic bands (NEBs) ran towards the likeliest neighbouring minima. A saddle was sought at each hump, and any that converged was relaxed down both sides, until saddles, or NEBs with no hump, joined the two ends, or a few rounds had run. The lowest hops found are given, with each sort of end in turn. Rates are from harmonic transition-state theory with quantum modes and no thermal expansion, times Skodje and Truhlar's tunnelling factor for a parabolic barrier. A prefactor is one saddle's rate divided by exp(−barrier/kT), so it includes the zero-point energy, which the barrier leaves out. Every method's rate has r²SCAN's prefactor, in which any other mode within 15 cm⁻¹ of zero counts as 15. The modes are the whole cell's, at the lower cutoff. Structures and charges are r²SCAN's. A way that was still unjoined after a few rounds of NEBs was dropped, unless those put it under every joined hop, in which case more were run. In, Ga and Zn count as bonded to O, F or N within 2.65, 2.35 and 2.5 Å, and to Cl within 0.35 more. Two anions are bonded within 2.1 Å, or 2.3 with Cl. A metal's count of O leaves out an added O₂. Its bond to O is broken or made if it passes that length by 0.15 Å on both sides.", "film's_making": "The film is modelled by 8 cubic, periodic and stoichiometric cells of 180 atoms, with no surface and no hydrogen of their own. A learned potential cooled each from a melt, at 10 K/ps from 1,900 to 700 K, at no pressure. r²SCAN relaxed the cells to zero pressure, though a cube keeps a shear stress of about 1 GPa, and aged them: it put a vacancy (neutral, and +2) or a proton at each O, or a hydride beside each metal atom, relaxed, undid that and relaxed again, and kept any form that was over 0.04 eV lower with no O–O or metal–metal bond. A wider search can still find lower ones. A sputtered or ALD film isn't made so, and its structure may differ.", "known_errors": "At 14 sites of seven such defects in two compositions, r²SCAN's search was repeated with about twice the starts and paths. Two, of F and Cl in an O's place, found lower starts and hadn't ended. Of the others' 14 lowest barriers, eight stayed within 0.05 eV, and six fell, by 3 to 23%, so a lower hop is often missed. Converged again in cells four times as large, in r²SCAN at the lower cutoff, 13 barriers moved by 0.06 eV (root mean square; 4% of their mean), and one of them by about 20%. Another, which moves 26 atoms, didn't converge there. At the same structures, 94 r²SCAN barriers, none of them O₂'s, differed in VASP by 0.05 eV (root mean square; 4% of their mean), and the oxide ion's by 9%. Against the RPA at the same structures, 131 barriers of F, Cl, N₂ and the oxide ion differed by 8% in r²SCAN, 4% in HSE06, 5% in DD-PBE0 and 14% in HISS (root mean squares, over their mean of 1.3 eV). These defects' prefactors weren't tested, and nor was the harmonic approximation.", "lab_check": "We know of no measured barrier or rate that is surely this defect's, so these values are unchecked.", "cell": {"atoms": "In54 Ga18 O108", "side_Å": 13.26, "film's_density_g/cm³": 6.51}, "site": "cell 4, site 83, an O that was chosen beside its cell's widest void", "charges": [{"charge": "0", "start": {"it_is": "an N₂ molecule", "bonds": ["N–N at 1.097 Å"], "its_anions": [{"atom": "N", "its_metals_(and_how_many_O_each_has)": "none", "Bader_charge_e": -0.07}, {"atom": "N", "its_metals_(and_how_many_O_each_has)": "none", "Bader_charge_e": -0.05}]}, "search": "12 relaxations at neighbouring places, 9 NEBs and 6 saddles, some of which may be the same", "hops": [{"hop": "N₂ moves to another place", "its_move_Å": 5.65, "saddles_on_the_way": 1, "film's_change": {"furthest_move": "N by 5.74 Å", "move_over_0.5_Å": "2 N and 2 O", "bonds_broken": "2 In–O", "bonds_made": "1 Ga–O"}, "saddle": {"its_unstable_mode_moves_most": "N", "bonds": ["N–N at 1.099 Å"], "its_anions": [{"atom": "N", "its_metals_(and_how_many_O_each_has)": "In at 2.52 Å (5 O)", "Bader_charge_e": -0.08}, {"atom": "N", "its_metals_(and_how_many_O_each_has)": "In at 2.62 Å (5 O)", "Bader_charge_e": -0.05}], "atoms_within_3.5_Å_of_the_moving_N_xyz": "N 0.00 0.00 0.00; N -0.16 -0.92 0.58; O -2.16 0.82 0.23; In 1.04 -1.98 -1.36; O 0.51 0.42 2.59; O 2.36 -1.24 0.23; O -1.02 -2.32 -1.29; O -0.50 2.30 -1.67; Ga -2.09 1.36 -1.54; In 2.38 0.42 1.72; O 1.07 -0.34 -2.77; In -1.03 1.82 2.21; O 0.14 3.12 1.02; Ga -3.13 -0.80 0.59; O -2.21 -1.20 2.28; In 1.14 1.77 -2.73", "imaginary_wavenumber_cm⁻¹": 63}, "end": {"it_is": "an N₂ molecule", "bonds": ["N–N at 1.100 Å"], "its_anions": [{"atom": "N", "its_metals_(and_how_many_O_each_has)": "In at 2.49 Å (4 O)", "Bader_charge_e": -0.15}, {"atom": "N", "its_metals_(and_how_many_O_each_has)": "In at 2.48 Å (5 O)", "Bader_charge_e": -0.02}]}, "end_over_the_start_eV": {"r²SCAN": 0.64, "HSE06": 0.65, "DD-PBE0": 0.65, "HISS": 0.66, "HSE06, relaxed": 0.68}, "barrier_eV": {"r²SCAN": 1.32, "HSE06": 1.35, "DD-PBE0": 1.36, "HISS": 1.42, "HSE06, relaxed": 1.36}, "barrier's_range_across_methods": {"eV": 0.1, "percent_of_their_mean": 7}, "zero-point_change_eV": 0.0, "rates": {"100 °C": {"prefactor_THz": 0.76, "log10_of_the_rate_per_second": {"r²SCAN": -5.9, "HSE06": -6.4, "DD-PBE0": -6.4, "HISS": -7.2, "HSE06, relaxed": -6.5}, "range_in_decades": 1.3}, "250 °C": {"prefactor_THz": 0.76, "log10_of_the_rate_per_second": {"r²SCAN": -0.8, "HSE06": -1.2, "DD-PBE0": -1.2, "HISS": -1.8, "HSE06, relaxed": -1.2}, "range_in_decades": 0.9}, "400 °C": {"prefactor_THz": 0.76, "log10_of_the_rate_per_second": {"r²SCAN": 2.0, "HSE06": 1.7, "DD-PBE0": 1.7, "HISS": 1.3, "HSE06, relaxed": 1.7}, "range_in_decades": 0.7}}}], "barriers_of_the_other_hops_that_were_found,_in_r²SCAN_at_the_lower_cutoff_eV": [2.25, 3.23, 3.6]}], "note_on_the_runs": "A run of rough relaxations has up to four, with the time of all and the steps of the longest.", "run_times": ["rough r²SCAN relaxations of a search, in our DFT code, 3 runs (182 atoms): 737 to 1,153 s each on 4 vCPUs (AMD EPYC).", "rough r²SCAN bands, with their saddles and descents, in our DFT code, 9 runs (182 atoms): 427 to 4,259 s each on 4 vCPUs (AMD EPYC, AMD EPYC 9755, Intel Xeon).", "r²SCAN saddle search and single point, in our DFT code (182 atoms): 533 s on 8 vCPUs (Intel Xeon).", "single points in HSE06, DD-PBE0, HISS, with the search for lower states, in our DFT code, 2 runs (182 atoms): 1,222 to 1,513 s each on 16 vCPUs (Intel Xeon, Intel Xeon 6975P-C).", "HSE06 saddle search and single point, in our DFT code (182 atoms): 988 s on 16 vCPUs (AMD EPYC).", "r²SCAN relaxation and single point, in our DFT code (182 atoms): 300 s on 8 vCPUs (AMD EPYC 9755).", "HSE06 relaxation and single point, in our DFT code (182 atoms): 834 s on 16 vCPUs (AMD EPYC 9755).", "the whole cell's rough r²SCAN force constants, by finite differences, in our DFT code, 2 runs (182 atoms): 16,191 to 20,403 s each on 4 vCPUs (AMD EPYC)."]}